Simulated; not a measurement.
{"material": "Im-3m W(111) on P6₃/mmc BN(0001)", "family": "metals on semiconductors and insulators", "design": {"substrate": "BN", "film": "W", "fit": 1}, "method": "One abrupt interface between two stoichiometric slabs in vacuum, at 0 K, with the film strained to the substrate. Indices are on the axes of each space group's standard setting. Each crystal was relaxed beforehand in r²SCAN+rVV10 in VASP. The learned potential PET-MAD ranked its faces and endings, and with D3 chose the arrangement, and but for magnetic metals and some other magnets set the film's thinning and inner displacements and each slab's far face, which DFT holds as they are. r²SCAN+rVV10 in our DFT code (PAW, 480 eV, dipole correction) relaxed up to 6 Å on each side of the interface, and the same atoms of each slab alone, for up to three pairs of endings. The values are those of the pair with the highest work of separation less the cost of its two cuts, which is the potential's less what the bare slabs gain in DFT. Band edges are those of the unstrained bulk crystals in HSE06, plus any spin–orbit shift from r²SCAN in VASP, lined up by the atoms' potentials in each slab's middle, and followed to the interface along any field there.", "check_against_measurements": {"summary": "The barriers were compared with published measurements on 249 pairs, whatever face was measured and with a pair's two barriers related by its measured gap, and were 0.45 eV off for electrons and 0.53 for holes (root mean square), with the largest misses on wide gaps. Their differences between two substrates under one metal beat predicting none, though for electrons only narrowly without the gaps of over 5 eV, but those between two metals on one substrate didn't: they were 0.44 eV off against 0.38, though 70% of those measured at 0.2 eV or more had the right sign. The works were compared with those of 62 pairs, mostly from liquid drops on ceramics or glass and then raised by 28% (the median by which the solid metals' calculated surface energies exceed their liquids' measured surface tensions), and were 0.76 J/m² too high on average, most of all on nitrides, SiC and diamond, and their differences were worse than predicting none (1.04 against 0.54 J/m²). The dipole is unchecked. Where two metals' barriers were calculated to differ by 0.65 eV or more, the measured difference was typically a third of that, so a ranking of metals is the calculation's, and may not hold in real contacts. The 25 electron barriers that were calculated at 0.6 eV or less, with 1.5 eV or more for holes, were 0.5 eV too low on average. About a fifth of the library was added after this comparison: most of its magnets, ordered alloys and semimetals, every crystal of over 24 atoms, and those with Pr, Nd or a noble gas. Eleven electron barriers with those metals, seven of them Cr's, were then 0.77 eV off, or 0.43 without Cr on BN, which was 2.2 eV too low. Three more were stopped unfinished.", "properties": {"electron barrier": {"bar": "missed, with an error in a change of substrate of 0.63 eV, against a bar of 0.40 and 1.31 for predicting no change", "least_change_taken_as_resolved": "0.65 eV"}, "hole barrier": {"bar": "missed, with an error in a change of substrate of 0.80 eV, against a bar of 0.40 and 1.71 for predicting no change", "least_change_taken_as_resolved": "0.8 eV"}}, "failed": {"a barrier's change between two metals on one substrate": "an error of 0.44 eV, against a bar of 0.40 and 0.38 for predicting no change", "work of separation": "an error in a change of 1.04 J/m², against a bar of 0.45 and 0.54 for predicting no change"}}, "known_limit": "Against measurements of liquid metals on crystals with a gap, this method's works of separation did worse than predicting no change. They are those of ideal, clean faces, and can be many times the measured ones, above all on diamond, SiC and nitrides.", "warnings": ["Nothing tests how far the two crystals would react in time, or whether this interface could be grown. Other faces, endings or oxygen contents can give very different values."], "substrate": {"formula": "BN", "space_group": "P6_3/mmc", "lattice_lengths_A": [2.502, 2.502, 6.471], "face": "(0001)", "cells_in_the_ending": 1, "outer_planes_before_relaxing": "BN, BN at 3.2 Å", "on_the_relaxed_bare_face": "each element's outermost atom lies at a depth of 0.0 Å for B and 0.0 Å for N", "hse06_gap_eV": 5.52, "r2scan_rvv10_gap_without_spin_orbit_coupling_eV": 4.72, "spin_orbit_coupling_included": false, "bare_ionisation_energy_eV": 6.59, "bare_electron_affinity_eV": 1.07}, "film": {"formula": "W", "space_group": "Im-3m", "lattice_lengths_A": [3.159, 3.159, 3.159], "face": "(111)", "cells_in_the_ending": 1, "outer_planes_before_relaxing": "W, W at 0.9 Å, W at 1.8 Å, W at 2.7 Å", "note": "The lattice lengths are the unstrained crystal's, and the bare levels the strained film's.", "bare_work_function_eV": 4.31}, "fit": "1 cell of W(111) on 3 of BN(0001), with [1-10] along [1-100], in 16.3 Å² and 49 atoms; the film is strained by −3.0% and −3.0% in the plane and +2.8% along its normal", "values": {"electron_barrier_eV": 2.23, "hole_barrier_eV": 3.29, "work_of_separation_J_per_m2": 0.47, "shortest_distance_across_A": 2.38, "interface_dipole_eV": 1.01}, "standard_errors": {}, "definitions": {"electron_barrier_eV": "The substrate's conduction edge less the Fermi level.", "hole_barrier_eV": "The Fermi level less the substrate's valence edge.", "work_of_separation_J_per_m2": "The energy to part the interface into two relaxed slabs, with the film still strained.", "shortest_distance_across_A": "The shortest distance between an atom of the substrate and one of the film.", "interface_dipole_eV": "How far joining raises the film's levels against the substrate's, from where a common vacuum level puts them."}, "search": ["the learned potential PET-MAD, with D3's dispersion, relaxed 32 placings, and has a work of separation of 0.63 J/m² for this one", "BN ends, before relaxing and in one cell of its face, in BN, BN at 3.2 Å"], "other_endings": [], "bonding": "shortest distance across 2.38 Å (W–N, the film's atom first); contacts within 1.17 times their covalent radii and 0.7 Å of both atoms' shortest: W–N 12.3 per nm² at 2.38–2.58 Å, W–B 12.3 per nm² at 2.50–2.56 Å", "structure": {"cell_A": [[0.0, 4.334, 0.0], [-3.753, -2.167, 0.0], [0.0, 0.0, 43.2]], "symbols": "B N B N B N B N B N B N B N B N B N B N B N B N B N B N B N B N B N B N W W W W W W W W W W W W W", "substrate_atoms": 36, "positions_from_the_learned_potential_A": [[-2.49, 1.44, 6.75], [-1.23, 0.72, 6.75], [-1.26, 0.71, 10.07], [-2.51, 1.44, 10.07], [-2.5, 1.44, 13.44], [-1.25, 0.72, 13.44], [-1.25, 0.72, 16.68], [-2.5, 1.44, 16.68], [-2.5, 1.46, 20.01], [-1.25, 0.74, 20.01], [-1.34, 0.67, 23.41], [-2.6, 1.38, 23.52], [-3.74, -0.72, 6.75], [-2.49, 2.89, 6.75], [-2.51, 2.88, 10.07], [-0.01, 1.44, 10.07], [-3.75, -0.72, 13.44], [-2.5, -1.44, 13.44], [-2.5, -1.44, 16.68], [-3.75, -0.72, 16.68], [-3.75, -0.7, 20.01], [-2.5, -1.43, 20.01], [-2.56, -1.46, 23.65], [-0.09, 1.43, 23.45], [-1.23, 3.61, 6.75], [-3.74, 0.72, 6.75], [-0.01, 2.88, 10.07], [-1.26, 3.6, 10.07], [-1.25, 3.61, 13.44], [0.0, 2.89, 13.44], [0.0, 2.89, 16.68], [-1.25, 3.61, 16.68], [-1.25, -0.7, 20.01], [-3.75, 0.74, 20.01], [-0.11, 2.88, 23.32], [-1.34, -0.74, 23.22], [-3.26, 0.14, 36.45], [-0.76, 0.14, 35.68], [-2.01, 2.31, 34.83], [-3.26, 0.14, 33.87], [-0.76, 0.14, 32.93], [-2.01, 2.31, 31.99], [-3.26, 0.14, 31.05], [-0.76, 0.14, 30.12], [-2.01, 2.31, 29.18], [-3.26, 0.14, 28.25], [-0.76, 0.14, 27.3], [-2.0, 2.33, 26.43], [-3.24, 0.09, 25.54]], "relaxed_positions_A": [[-2.49, 1.44, 6.75], [-1.23, 0.72, 6.75], [-1.26, 0.71, 10.07], [-2.51, 1.44, 10.07], [-2.5, 1.44, 13.44], [-1.25, 0.72, 13.44], [-1.25, 0.72, 16.68], [-2.5, 1.44, 16.68], [-2.53, 1.46, 19.98], [-1.27, 0.74, 19.99], [-1.34, 0.69, 23.27], [-2.6, 1.4, 23.37], [-3.74, -0.72, 6.75], [-2.49, 2.89, 6.75], [-2.51, 2.88, 10.07], [-0.01, 1.44, 10.07], [-3.75, -0.72, 13.44], [-2.5, -1.44, 13.44], [-2.5, -1.44, 16.68], [-3.75, -0.72, 16.68], [-3.78, -0.71, 19.98], [-2.53, -1.43, 19.98], [-2.56, -1.45, 23.53], [-0.09, 1.45, 23.36], [-1.23, 3.61, 6.75], [-3.74, 0.72, 6.75], [-0.01, 2.88, 10.07], [-1.26, 3.6, 10.07], [-1.25, 3.61, 13.44], [0.0, 2.89, 13.44], [0.0, 2.89, 16.68], [-1.25, 3.61, 16.68], [-1.28, -0.71, 19.99], [-3.78, 0.74, 19.99], [-0.11, 2.89, 23.18], [-1.34, -0.72, 23.1], [-3.24, 0.11, 36.42], [-0.74, 0.11, 35.65], [-1.99, 2.28, 34.8], [-3.25, 0.11, 33.84], [-0.74, 0.12, 32.9], [-2.0, 2.28, 31.96], [-3.25, 0.12, 31.02], [-0.74, 0.12, 30.06], [-1.99, 2.29, 29.13], [-3.24, 0.12, 28.2], [-0.73, 0.14, 27.25], [-1.99, 2.32, 26.36], [-3.19, 0.07, 25.5]], "largest_force_eV_per_A": 0.077}, "run_times": ["structure search with the learned potential PET-MAD and D3 (49 atoms): 111 s on 16 vCPUs (Intel Xeon).", "r²SCAN+rVV10 potentials and edges of a bulk crystal in our DFT code (4 atoms): 3 s on 16 vCPUs (AMD EPYC).", "HSE06 band edges of a bulk crystal in our DFT code (4 atoms): 4 s on 16 vCPUs (AMD EPYC).", "r²SCAN+rVV10 relaxation of a slab in our DFT code, 3 runs (13 to 49 atoms): 15 to 130 s each on 16 vCPUs (AMD EPYC).", "r²SCAN+rVV10 single point of a slab in our DFT code, 3 runs (13 to 49 atoms): 12 to 77 s each on 16 vCPUs (AMD EPYC)."]}